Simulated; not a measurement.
{"material": "P6₃/mmc Cd(0001) on P4₂/nmc ZrO₂(001)", "family": "metals on semiconductors and insulators", "design": {"substrate": "ZrO2 P4_2/nmc", "film": "Cd", "fit": 1}, "method": "One abrupt interface between two stoichiometric slabs in vacuum, at 0 K, with the film strained to the substrate. Indices are on the axes of each space group's standard setting. Each crystal was relaxed beforehand in r²SCAN+rVV10 in VASP. The learned potential PET-MAD ranked its faces and endings, and with D3 chose the arrangement, and but for magnetic metals and some other magnets set the film's thinning and inner displacements and each slab's far face, which DFT holds as they are. r²SCAN+rVV10 in our DFT code (PAW, 480 eV, dipole correction) relaxed up to 6 Å on each side of the interface, and the same atoms of each slab alone, for up to three pairs of endings. The values are those of the pair with the highest work of separation less the cost of its two cuts, which is the potential's less what the bare slabs gain in DFT. Band edges are those of the unstrained bulk crystals in HSE06, plus any spin–orbit shift from r²SCAN in VASP, lined up by the atoms' potentials in each slab's middle, and followed to the interface along any field there.", "check_against_measurements": {"summary": "The barriers were compared with published measurements on 249 pairs, whatever face was measured and with a pair's two barriers related by its measured gap, and were 0.45 eV off for electrons and 0.53 for holes (root mean square), with the largest misses on wide gaps. Their differences between two substrates under one metal beat predicting none, though for electrons only narrowly without the gaps of over 5 eV, but those between two metals on one substrate didn't: they were 0.44 eV off against 0.38, though 70% of those measured at 0.2 eV or more had the right sign. The works were compared with those of 62 pairs, mostly from liquid drops on ceramics or glass and then raised by 28% (the median by which the solid metals' calculated surface energies exceed their liquids' measured surface tensions), and were 0.76 J/m² too high on average, most of all on nitrides, SiC and diamond, and their differences were worse than predicting none (1.04 against 0.54 J/m²). The dipole is unchecked. Where two metals' barriers were calculated to differ by 0.65 eV or more, the measured difference was typically a third of that, so a ranking of metals is the calculation's, and may not hold in real contacts. The 25 electron barriers that were calculated at 0.6 eV or less, with 1.5 eV or more for holes, were 0.5 eV too low on average. About a fifth of the library was added after this comparison: most of its magnets, ordered alloys and semimetals, every crystal of over 24 atoms, and those with Pr, Nd or a noble gas. Eleven electron barriers with those metals, seven of them Cr's, were then 0.77 eV off, or 0.43 without Cr on BN, which was 2.2 eV too low. Three more were stopped unfinished.", "properties": {"electron barrier": {"bar": "missed, with an error in a change of substrate of 0.63 eV, against a bar of 0.40 and 1.31 for predicting no change", "least_change_taken_as_resolved": "0.65 eV"}, "hole barrier": {"bar": "missed, with an error in a change of substrate of 0.80 eV, against a bar of 0.40 and 1.71 for predicting no change", "least_change_taken_as_resolved": "0.8 eV"}}, "failed": {"a barrier's change between two metals on one substrate": "an error of 0.44 eV, against a bar of 0.40 and 0.38 for predicting no change", "work of separation": "an error in a change of 1.04 J/m², against a bar of 0.45 and 0.54 for predicting no change"}}, "known_limit": "Against measurements of liquid metals on crystals with a gap, this method's works of separation did worse than predicting no change. They are those of ideal, clean faces, and can be many times the measured ones, above all on diamond, SiC and nitrides.", "warnings": ["Nothing tests how far the two crystals would react in time, or whether this interface could be grown. Other faces, endings or oxygen contents can give very different values."], "substrate": {"formula": "ZrO2", "space_group": "P4_2/nmc", "lattice_lengths_A": [3.596, 3.596, 5.201], "face": "(001)", "cells_in_the_ending": 1, "outer_planes_before_relaxing": "O, Zr at 1.0 Å, O at 2.1 Å, O at 2.6 Å", "on_the_relaxed_bare_face": "each element's outermost atom lies at a depth of 0.0 Å for O and 0.9 Å for Zr", "hse06_gap_eV": 5.69, "r2scan_rvv10_gap_without_spin_orbit_coupling_eV": 4.58, "spin_orbit_coupling_included": true, "bare_ionisation_energy_eV": 8.9, "bare_electron_affinity_eV": 3.2}, "film": {"formula": "Cd", "space_group": "P6_3/mmc", "lattice_lengths_A": [2.981, 2.981, 5.549], "face": "(0001)", "cells_in_the_ending": 1, "outer_planes_before_relaxing": "Cd, Cd at 2.8 Å", "note": "The lattice lengths are the unstrained crystal's, and the bare levels the strained film's.", "bare_work_function_eV": 3.82}, "fit": "5 cells of Cd(0001) on 3 of ZrO₂(001), with [1-100] along [110], in 38.8 Å² and 88 atoms; the film is strained by +2.4% and −1.5% in the plane and −0.9% along its normal", "values": {"electron_barrier_eV": 0.73, "hole_barrier_eV": 4.97, "work_of_separation_J_per_m2": 0.49, "shortest_distance_across_A": 2.51, "interface_dipole_eV": -0.11}, "standard_errors": {}, "definitions": {"electron_barrier_eV": "The substrate's conduction edge less the Fermi level.", "hole_barrier_eV": "The Fermi level less the substrate's valence edge.", "work_of_separation_J_per_m2": "The energy to part the interface into two relaxed slabs, with the film still strained.", "shortest_distance_across_A": "The shortest distance between an atom of the substrate and one of the film.", "interface_dipole_eV": "How far joining raises the film's levels against the substrate's, from where a common vacuum level puts them."}, "search": ["the learned potential PET-MAD, with D3's dispersion, relaxed 32 placings, and has a work of separation of 0.64 J/m² for this one", "ZrO₂ ends, before relaxing and in one cell of its face, in O, Zr at 1.0 Å, O at 2.1 Å, O at 2.6 Å", "Cd ends, before relaxing and in one cell of its face, in Cd, Cd at 2.8 Å"], "other_endings": [], "bonding": "shortest distance across 2.51 Å (Cd–O, the film's atom first); contacts within 1.17 times their covalent radii and 0.7 Å of both atoms' shortest: none", "structure": {"cell_A": [[3.596, 3.596, 0.0], [-7.192, 3.596, 0.0], [0.0, 0.0, 44.8]], "symbols": "O Zr O O Zr O O Zr O O Zr O O Zr O O Zr O O Zr O O Zr O O Zr O O Zr O O Zr O O Zr O O Zr O O Zr O O Zr O O Zr O O Zr O O Zr O O Zr O O Zr O O Zr O Cd Cd Cd Cd Cd Cd Cd Cd Cd Cd Cd Cd Cd Cd Cd Cd Cd Cd Cd Cd Cd Cd Cd Cd Cd", "substrate_atoms": 63, "positions_from_the_learned_potential_A": [[-1.82, 3.6, 6.71], [-1.81, 5.4, 7.66], [-3.61, 5.4, 8.59], [-1.81, 3.6, 9.33], [-3.61, 3.6, 10.3], [-3.6, 5.4, 11.3], [-1.8, 3.6, 11.91], [-1.8, 5.39, 12.92], [-3.6, 5.39, 13.96], [-1.8, 3.6, 14.47], [-3.6, 3.6, 15.52], [-3.6, 5.39, 16.56], [-1.8, 3.6, 17.08], [-1.8, 5.39, 18.12], [-3.59, 5.44, 19.17], [-1.81, 3.64, 19.75], [-3.59, 3.61, 20.71], [-3.79, 5.41, 21.74], [-2.02, 3.62, 22.46], [-1.93, 5.41, 23.36], [-3.72, 5.42, 24.35], [-5.41, 3.6, 6.71], [1.78, 1.8, 7.66], [-0.02, 1.81, 8.59], [-5.41, 3.6, 9.33], [3.58, 3.6, 10.3], [-0.01, 1.8, 11.3], [-5.4, 3.6, 11.91], [-5.39, 5.39, 12.92], [0.0, 1.8, 13.96], [-5.39, 3.6, 14.47], [0.0, 0.0, 15.52], [0.0, 1.8, 16.56], [-5.39, 3.6, 17.08], [-5.39, 5.39, 18.12], [0.0, 1.84, 19.17], [-5.41, 3.65, 19.75], [-0.0, 0.02, 20.71], [-0.22, 1.82, 21.73], [-5.61, 3.62, 22.48], [1.71, 1.82, 23.36], [-0.14, 1.85, 24.34], [1.78, 3.6, 6.71], [-1.81, 1.8, 7.66], [-3.61, 1.81, 8.59], [1.78, 3.6, 9.33], [-0.02, 3.6, 10.3], [-0.01, 5.4, 11.3], [1.8, 3.6, 11.91], [-1.8, 1.8, 12.92], [0.0, 5.39, 13.96], [1.8, 3.6, 14.47], [0.0, 3.6, 15.52], [0.0, 5.39, 16.56], [1.8, 3.6, 17.08], [-1.8, 1.8, 18.12], [-3.59, 1.85, 19.17], [1.78, 3.64, 19.75], [-0.0, 3.61, 20.71], [-0.19, 5.41, 21.74], [1.58, 3.61, 22.46], [-1.91, 1.82, 23.33], [-0.12, 5.4, 24.34], [-2.61, 4.34, 38.09], [-0.88, 3.91, 35.3], [-2.58, 4.37, 32.6], [-0.85, 3.91, 29.83], [-2.6, 4.32, 27.18], [2.43, 2.91, 38.09], [-3.04, 6.07, 35.3], [2.46, 2.93, 32.6], [-3.04, 6.06, 29.91], [2.4, 2.94, 27.17], [-5.48, 3.62, 38.09], [-3.75, 3.19, 35.3], [-5.45, 3.65, 32.6], [-3.73, 3.17, 29.89], [-5.49, 3.64, 27.28], [0.27, 5.06, 38.09], [-1.6, 1.03, 35.3], [0.3, 5.09, 32.6], [-1.6, 1.06, 29.84], [0.21, 5.09, 26.75], [-0.45, 2.19, 38.09], [1.28, 1.75, 35.3], [-0.42, 2.21, 32.6], [1.26, 1.77, 29.92], [-0.43, 2.16, 26.75]], "relaxed_positions_A": [[-1.82, 3.6, 6.71], [-1.81, 5.4, 7.66], [-3.61, 5.4, 8.59], [-1.81, 3.6, 9.33], [-3.61, 3.6, 10.3], [-3.6, 5.4, 11.3], [-1.8, 3.6, 11.91], [-1.8, 5.39, 12.92], [-3.6, 5.39, 13.96], [-1.8, 3.6, 14.47], [-3.6, 3.6, 15.52], [-3.6, 5.39, 16.56], [-1.8, 3.6, 17.08], [-1.8, 5.39, 18.12], [-3.6, 5.4, 19.13], [-1.81, 3.61, 19.73], [-3.6, 3.61, 20.73], [-3.66, 5.41, 21.71], [-1.89, 3.62, 22.43], [-1.91, 5.41, 23.38], [-3.69, 5.41, 24.32], [-5.41, 3.6, 6.71], [1.78, 1.8, 7.66], [-0.02, 1.81, 8.59], [-5.41, 3.6, 9.33], [3.58, 3.6, 10.3], [-0.01, 1.8, 11.3], [-5.4, 3.6, 11.91], [-5.39, 5.39, 12.92], [0.0, 1.8, 13.96], [-5.39, 3.6, 14.47], [0.0, 0.0, 15.52], [0.0, 1.8, 16.56], [-5.39, 3.6, 17.08], [-5.39, 5.39, 18.12], [-0.0, 1.81, 19.13], [-5.4, 3.61, 19.73], [-0.01, 0.01, 20.74], [-0.08, 1.81, 21.71], [-5.49, 3.61, 22.45], [1.72, 1.81, 23.38], [-0.1, 1.84, 24.3], [1.78, 3.6, 6.71], [-1.81, 1.8, 7.66], [-3.61, 1.81, 8.59], [1.78, 3.6, 9.33], [-0.02, 3.6, 10.3], [-0.01, 5.4, 11.3], [1.8, 3.6, 11.91], [-1.8, 1.8, 12.92], [0.0, 5.39, 13.96], [1.8, 3.6, 14.47], [0.0, 3.6, 15.52], [0.0, 5.39, 16.56], [1.8, 3.6, 17.08], [-1.8, 1.8, 18.12], [-3.6, 1.81, 19.13], [1.79, 3.61, 19.73], [-0.0, 3.61, 20.73], [-0.05, 5.41, 21.71], [1.72, 3.6, 22.43], [-1.89, 1.81, 23.35], [-0.09, 5.39, 24.3], [-2.62, 4.31, 38.06], [-0.9, 3.88, 35.26], [-2.59, 4.34, 32.57], [-0.87, 3.9, 29.83], [-2.6, 4.34, 27.07], [2.41, 2.88, 38.06], [-3.05, 6.03, 35.26], [2.44, 2.9, 32.57], [-3.06, 6.05, 29.83], [2.41, 2.93, 27.07], [-5.5, 3.59, 38.06], [-3.77, 3.16, 35.26], [-5.47, 3.62, 32.57], [-3.75, 3.16, 29.8], [-5.49, 3.64, 27.14], [0.25, 5.03, 38.06], [-1.61, 1.0, 35.26], [0.28, 5.06, 32.57], [-1.61, 1.03, 29.86], [0.25, 5.08, 26.77], [-0.47, 2.16, 38.06], [1.26, 1.72, 35.26], [-0.44, 2.18, 32.57], [1.25, 1.75, 29.87], [-0.44, 2.18, 26.77]], "largest_force_eV_per_A": 0.036}, "run_times": ["structure search with the learned potential PET-MAD and D3 (88 atoms): 209 s on 16 vCPUs (AMD EPYC).", "r²SCAN+rVV10 potentials and edges of a bulk crystal in our DFT code (6 atoms): 4 s on 16 vCPUs (AMD EPYC).", "HSE06 band edges of a bulk crystal in our DFT code (6 atoms): 6 s on 16 vCPUs (AMD EPYC).", "r²SCAN+rVV10 relaxation of a slab in our DFT code, 3 runs (25 to 88 atoms): 20 to 290 s each on 16 vCPUs (AMD EPYC, Intel Xeon).", "r²SCAN+rVV10 single point of a slab in our DFT code, 3 runs (25 to 88 atoms): 43 to 205 s each on 16 vCPUs (AMD EPYC, Intel Xeon)."]}